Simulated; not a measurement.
{"material": "P-4m2 Ga₂AsP(001) [zincblende (100)] on P2₁/c Bi₂O₃(10-1)", "family": "junctions of semiconductors and insulators", "design": {"substrate": "Bi2O3", "film": "Ga2AsP", "fit": 1}, "method": "One abrupt interface between two stoichiometric slabs in vacuum, at 0 K, with the film strained to the substrate. Indices are on the axes of each space group's standard setting. Each crystal was relaxed beforehand in r²SCAN+rVV10 in VASP. The learned potential PET-MAD ranked its faces and endings, and with D3 chose the arrangement, and but for magnetic metals and some other magnets set the film's thinning and inner displacements and each slab's far face, which DFT holds as they are. r²SCAN+rVV10 in our DFT code (PAW, 480 eV, dipole correction) relaxed up to 6 Å on each side of the interface, and the same atoms of each slab alone, for up to three pairs of endings. The values are those of the pair with the highest work of separation less the cost of its two cuts, which is the potential's less what the bare slabs gain in DFT. Band edges are those of the unstrained bulk crystals in HSE06, plus any spin–orbit shift, lined up by the atoms' potentials in each slab's middle, and followed to the interface along any field there. The spin–orbit shifts of Bi₂O₃ are HSE06's own, on that build. They're how far the whole zone's edges move, against the mean potential, when the coupling is turned on. The spin–orbit shifts of Ga₂AsP are from r²SCAN in VASP.", "check_against_measurements": {"summary": "The valence offsets were compared with published measurements on 103 pairs, whatever face was measured, and the conduction offsets on 40, many of them derived from measured gaps. They were 0.91 and 0.93 eV off (root mean square). Half of the valence offsets were within 0.38 eV, but 19 missed by over 1 eV, and the worst by 3.9 eV. Sorted afterwards, those with a face that is said to be made neutral by a partly filled plane, or with a warning of a field, did no better than predicting no change, and those with a gap of over 6 eV were about 1.2 eV off. The work and the dipole are unchecked. About a fifth of the library was added after this comparison: most of its magnets, ordered alloys and semimetals, every crystal of over 24 atoms, and those with Pr, Nd or a noble gas.", "properties": {"valence offset": {"bar": "missed, with a mean error in a change of 0.92 eV, against a bar of 0.35 and 1.76 for predicting no change", "least_change_taken_as_resolved": "0.95 eV"}, "conduction offset": {"bar": "missed, with a mean error in a change of 0.70 eV, against a bar of 0.35 and 1.42 for predicting no change", "least_change_taken_as_resolved": "0.95 eV"}}}, "warnings": ["Under this face, Ga₂AsP's ordered cell has planes with unlike shares of As and P, where a random alloy's are alike. So its bare levels and the values belong to this ordering and ending, and needn't be the alloy's.", "Ga₂AsP is a small ordered cell, which stands for a crystal whose mixed atoms are usually disordered. Its gap and band edges may differ from a random one's by a few tenths of an eV.", "Nothing tests how far the two crystals would react in time, or whether this interface could be grown. Other faces, endings or oxygen contents can give very different values."], "caution": "Some of these results are doubtful; see the notes after them.", "substrate": {"formula": "Bi2O3", "space_group": "P2_1/c", "lattice_lengths_A": [5.869, 8.058, 7.445], "face": "(10-1)", "cells_in_the_ending": 1, "outer_planes_before_relaxing": "BiO, BiO at 0.7 Å, O at 1.0 Å, O₂ at 1.9 Å (the cut goes through a plane of Bi₂O₂, and leaves it partly filled, with BiO)", "on_the_relaxed_bare_face": "each element's outermost atom lies at a depth of 0.0 Å for O and 0.1 Å for Bi", "hse06_gap_eV": 2.94, "r2scan_rvv10_gap_without_spin_orbit_coupling_eV": 2.6, "spin_orbit_coupling_included": true, "bare_ionisation_energy_eV": 5.43, "bare_electron_affinity_eV": 2.49}, "film": {"formula": "Ga2AsP", "space_group": "P-4m2", "lattice_lengths_A": [3.912, 3.912, 5.561], "face": "(001)", "cells_in_the_ending": 2, "outer_planes_before_relaxing": "Ga, P₂ at 1.3 Å, Ga₂ at 2.7 Å", "on_the_relaxed_bare_face": "each element's outermost atom lies at a depth of 0.0 Å for Ga, 0.1 Å for P and 3.0 Å for As", "note": "The lattice lengths are the unstrained crystal's, and the bare levels the strained film's.", "hse06_gap_eV": 1.76, "r2scan_rvv10_gap_without_spin_orbit_coupling_eV": 1.45, "spin_orbit_coupling_included": true, "bare_ionisation_energy_eV": 5.07, "bare_electron_affinity_eV": 3.31}, "fit": "4 cells of Ga₂AsP(001) on 1 of Bi₂O₃(10-1), with [010] along [101], in 60.4 Å² and 134 atoms; the film is strained by +3.0% and −4.2% in the plane and +0.6% along its normal", "values": {"valence_offset_eV": 1.86, "conduction_offset_eV": 0.68, "work_of_separation_J_per_m2": 0.89, "shortest_distance_across_A": 1.82, "interface_dipole_eV": 1.5, "alignment": "staggered (type II), with the lower conduction edge in Bi₂O₃ and the higher valence edge in Ga₂AsP"}, "standard_errors": {}, "definitions": {"valence_offset_eV": "The film's valence edge less the substrate's.", "conduction_offset_eV": "The film's conduction edge less the substrate's.", "work_of_separation_J_per_m2": "The energy to part the interface into two relaxed slabs, with the film still strained.", "shortest_distance_across_A": "The shortest distance between an atom of the substrate and one of the film.", "interface_dipole_eV": "How far joining raises the film's levels against the substrate's, from where a common vacuum level puts them."}, "search": ["the learned potential PET-MAD, with D3's dispersion, relaxed 32 placings of 2 pairs of endings, and has a work of separation of 0.90 J/m² for this one", "Bi₂O₃ ends, before relaxing and in one cell of its face, in BiO, BiO at 0.7 Å, O at 1.0 Å, O₂ at 1.9 Å (the cut goes through a plane of Bi₂O₂, and leaves it partly filled, with BiO)", "Ga₂AsP(001) is made neutral by a partly filled outer plane, and ends, before relaxing and in 2 cells of its face, in Ga, P₂ at 1.3 Å, Ga₂ at 2.7 Å", "Ga₂AsP's indices are on its ordered cell's axes, and its (001) is the (100) face of its parent zincblende"], "other_endings": ["in the same DFT with Ga₂AsP ending in Ga, As₂ at 1.4 Å, Ga₂ at 2.9 Å, which ranks 0.15 J/m² behind: valence offset +1.79 eV, conduction offset +0.62 eV, dipole +1.29 eV and work of separation 0.76 J/m², with a bare ionisation energy of 4.93 eV for Ga₂AsP and Ga–O nearest across (its joined cell's furthest atom, of Bi, moved 0.87 Å; less sure, for a field in a slab)"], "bonding": "shortest distance across 1.82 Å (Ga–O, the film's atom first); contacts within 1.17 times their covalent radii and 0.7 Å of both atoms' shortest: Ga–O 5.0 per nm² at 1.82–2.03 Å, P–Bi 5.0 per nm² at 2.71–2.93 Å", "structure": {"cell_A": [[7.495, 0.0, 0.0], [0.0, 8.058, 0.0], [0.0, 0.0, 53.76]], "symbols": "Bi O Bi O O O O Bi Bi O O Bi Bi O O O O Bi Bi O O Bi Bi O O O O Bi Bi O O Bi Bi O O O O Bi Bi O O Bi Bi O O O O Bi Bi O O Bi Bi O O O O Bi Bi O O Bi Bi O O O O Bi O Bi Ga As As Ga Ga P P Ga Ga As As Ga Ga P P Ga Ga As As Ga Ga P P Ga Ga As As Ga Ga P P Ga Ga As As Ga Ga P P Ga Ga As As Ga Ga P P Ga Ga As As Ga Ga P P Ga Ga As As Ga Ga P P Ga", "substrate_atoms": 70, "positions_from_the_learned_potential_A": [[5.25, 4.45, 6.72], [7.41, 3.69, 6.6], [0.96, 5.33, 7.31], [3.08, 4.64, 7.52], [6.17, 6.12, 7.63], [2.1, 1.76, 8.69], [5.32, 3.45, 8.54], [7.37, 2.29, 8.75], [2.69, 7.83, 9.25], [0.86, 4.28, 9.15], [4.94, 0.3, 9.4], [3.2, 3.64, 9.42], [5.94, 6.57, 9.84], [0.51, 7.62, 10.07], [3.74, 5.73, 10.33], [7.14, 2.38, 10.95], [2.88, 0.34, 11.3], [4.77, 1.5, 11.51], [0.09, 4.37, 11.92], [5.9, 7.82, 11.98], [2.3, 3.8, 12.03], [0.61, 0.35, 12.07], [3.44, 5.54, 12.5], [5.35, 4.41, 12.75], [1.08, 6.44, 12.97], [4.52, 1.62, 13.73], [0.25, 3.64, 13.95], [2.16, 2.52, 14.2], [5.03, 7.69, 14.62], [3.28, 4.29, 14.65], [7.24, 0.26, 14.74], [5.49, 3.66, 14.77], [0.87, 6.55, 15.19], [2.78, 7.67, 15.44], [6.0, 5.65, 15.66], [1.94, 2.41, 16.42], [5.17, 0.38, 16.64], [7.08, 1.51, 16.89], [2.45, 4.4, 17.31], [0.71, 7.8, 17.34], [4.67, 3.77, 17.43], [2.92, 0.37, 17.46], [5.79, 5.54, 17.88], [0.2, 4.41, 18.13], [3.43, 6.44, 18.35], [6.86, 1.62, 19.1], [2.6, 3.64, 19.32], [4.5, 2.52, 19.58], [7.36, 7.72, 19.97], [5.62, 4.26, 20.13], [2.09, 0.29, 20.22], [0.39, 3.64, 20.14], [3.23, 6.55, 20.56], [5.09, 7.76, 20.7], [0.86, 5.65, 21.0], [4.26, 2.25, 21.79], [7.46, 0.46, 21.96], [2.03, 1.37, 22.34], [4.8, 4.39, 22.62], [3.09, 7.65, 22.76], [6.96, 3.74, 22.81], [5.31, 0.23, 22.76], [0.6, 5.63, 23.16], [2.4, 4.16, 23.39], [5.92, 6.28, 23.09], [1.38, 1.34, 24.71], [5.01, 4.16, 24.94], [6.92, 2.48, 24.74], [0.31, 4.39, 25.35], [2.76, 4.6, 25.48], [6.17, 0.87, 47.16], [4.67, 4.9, 46.98], [3.93, 0.88, 46.97], [4.3, 6.92, 45.5], [4.3, 2.89, 45.49], [2.43, 2.9, 44.07], [2.43, 6.91, 44.07], [2.43, 0.87, 42.78], [6.18, 0.87, 42.78], [4.3, 4.9, 41.29], [4.3, 0.87, 41.29], [4.3, 6.92, 39.89], [4.3, 2.89, 39.89], [2.43, 2.89, 38.49], [2.43, 6.92, 38.49], [2.43, 0.87, 37.19], [6.18, 0.87, 37.19], [4.3, 4.9, 35.69], [4.3, 0.87, 35.69], [4.3, 6.92, 34.29], [4.3, 2.89, 34.29], [2.43, 2.89, 32.89], [2.43, 6.92, 32.89], [2.42, 0.86, 31.6], [6.18, 0.87, 31.61], [4.3, 4.92, 30.05], [4.31, 0.79, 30.14], [4.34, 6.94, 28.58], [4.37, 2.8, 28.81], [2.47, 2.79, 27.46], [2.35, 6.89, 27.28], [2.1, 0.86, 26.3], [2.43, 4.9, 47.16], [0.93, 0.88, 46.98], [0.18, 4.91, 46.97], [0.55, 2.89, 45.5], [0.55, 6.92, 45.49], [6.17, 6.93, 44.07], [6.18, 2.88, 44.07], [6.18, 4.9, 42.78], [2.43, 4.9, 42.78], [0.55, 0.87, 41.29], [0.55, 4.9, 41.29], [0.56, 2.89, 39.89], [0.56, 6.92, 39.89], [6.18, 6.92, 38.49], [6.18, 2.89, 38.49], [6.18, 4.9, 37.19], [2.43, 4.9, 37.19], [0.55, 0.87, 35.69], [0.55, 4.9, 35.69], [0.56, 2.89, 34.29], [0.56, 6.92, 34.29], [6.18, 6.92, 32.89], [6.18, 2.89, 32.89], [6.17, 4.91, 31.57], [2.45, 4.92, 31.58], [0.55, 0.86, 30.11], [0.57, 4.99, 30.11], [0.55, 2.94, 28.83], [0.4, 6.96, 28.61], [6.12, 7.1, 27.07], [6.22, 2.85, 27.43], [6.22, 4.91, 26.34]], "relaxed_positions_A": [[5.25, 4.45, 6.72], [7.41, 3.69, 6.6], [0.96, 5.33, 7.31], [3.08, 4.64, 7.52], [6.17, 6.12, 7.63], [2.1, 1.76, 8.69], [5.32, 3.45, 8.54], [7.37, 2.29, 8.75], [2.69, 7.83, 9.25], [0.86, 4.28, 9.15], [4.94, 0.3, 9.4], [3.2, 3.64, 9.42], [5.94, 6.57, 9.84], [0.51, 7.62, 10.07], [3.74, 5.73, 10.33], [7.14, 2.38, 10.95], [2.88, 0.34, 11.3], [4.77, 1.5, 11.51], [0.09, 4.37, 11.92], [5.9, 7.82, 11.98], [2.3, 3.8, 12.03], [0.61, 0.35, 12.07], [3.44, 5.54, 12.5], [5.35, 4.41, 12.75], [1.08, 6.44, 12.97], [4.52, 1.62, 13.73], [0.25, 3.64, 13.95], [2.16, 2.52, 14.2], [5.03, 7.69, 14.62], [3.28, 4.29, 14.65], [7.24, 0.26, 14.74], [5.49, 3.66, 14.77], [0.87, 6.55, 15.19], [2.78, 7.67, 15.44], [6.0, 5.65, 15.66], [1.94, 2.41, 16.42], [5.17, 0.38, 16.64], [7.08, 1.51, 16.89], [2.45, 4.4, 17.31], [0.71, 7.8, 17.34], [4.67, 3.77, 17.43], [2.92, 0.37, 17.46], [5.79, 5.54, 17.88], [0.2, 4.41, 18.13], [3.43, 6.44, 18.35], [6.86, 1.62, 19.1], [2.6, 3.64, 19.32], [4.5, 2.52, 19.58], [7.37, 7.72, 19.97], [5.63, 4.28, 20.08], [2.08, 0.28, 20.18], [0.37, 3.65, 20.15], [3.23, 6.56, 20.56], [5.07, 7.79, 20.7], [0.86, 5.66, 20.98], [4.28, 2.28, 21.77], [7.46, 0.49, 21.95], [2.02, 1.4, 22.35], [4.83, 4.42, 22.62], [3.08, 7.67, 22.73], [6.98, 3.79, 22.77], [5.3, 0.26, 22.76], [0.62, 5.67, 23.15], [2.36, 4.18, 23.38], [5.92, 6.31, 23.08], [1.45, 1.33, 24.65], [5.09, 4.1, 24.88], [6.96, 2.52, 24.73], [0.35, 4.42, 25.34], [2.79, 4.59, 25.48], [6.16, 0.86, 47.17], [4.66, 4.89, 46.99], [3.91, 0.86, 46.99], [4.29, 6.91, 45.51], [4.29, 2.88, 45.51], [2.41, 2.89, 44.08], [2.41, 6.89, 44.08], [2.41, 0.86, 42.8], [6.16, 0.86, 42.8], [4.29, 4.89, 41.3], [4.29, 0.86, 41.3], [4.29, 6.9, 39.9], [4.29, 2.87, 39.9], [2.41, 2.87, 38.5], [2.41, 6.9, 38.5], [2.41, 0.86, 37.2], [6.16, 0.86, 37.2], [4.29, 4.89, 35.7], [4.29, 0.86, 35.7], [4.29, 6.9, 34.3], [4.29, 2.87, 34.3], [2.41, 2.87, 32.9], [2.41, 6.9, 32.9], [2.41, 0.84, 31.61], [6.16, 0.85, 31.63], [4.29, 4.91, 30.05], [4.3, 0.78, 30.13], [4.31, 6.92, 28.57], [4.35, 2.79, 28.8], [2.45, 2.76, 27.45], [2.32, 6.86, 27.28], [2.14, 0.82, 26.26], [2.41, 4.89, 47.17], [0.91, 0.86, 46.99], [0.16, 4.89, 46.99], [0.54, 2.88, 45.51], [0.54, 6.91, 45.51], [6.16, 6.91, 44.08], [6.16, 2.86, 44.08], [6.16, 4.89, 42.8], [2.41, 4.89, 42.8], [0.54, 0.86, 41.3], [0.54, 4.89, 41.3], [0.54, 2.87, 39.9], [0.54, 6.9, 39.9], [6.16, 6.9, 38.5], [6.16, 2.87, 38.5], [6.16, 4.89, 37.2], [2.41, 4.89, 37.2], [0.54, 0.86, 35.7], [0.54, 4.89, 35.7], [0.54, 2.87, 34.3], [0.54, 6.9, 34.3], [6.16, 6.9, 32.9], [6.16, 2.87, 32.9], [6.15, 4.9, 31.59], [2.43, 4.91, 31.59], [0.53, 0.84, 30.12], [0.55, 4.97, 30.1], [0.53, 2.91, 28.82], [0.37, 6.95, 28.61], [6.1, 7.11, 27.05], [6.21, 2.85, 27.41], [6.25, 4.93, 26.33]], "largest_force_eV_per_A": 0.064}, "notes_on_the_results": {"warnings": ["Bi₂O₃'s bare levels, and so the dipole, are those of its partly filled plane, and may be far from a real surface's. So may the line-up, where the crystals hardly bond.", "The slab of Ga₂AsP carries a field, by which its levels are put 0.12 eV lower at the interface than in its middle. The values are less sure for that.", "Ga₂AsP's bare levels, and so the dipole, are those of its partly filled plane, and may be far from a real surface's. So may the line-up, where the crystals hardly bond.", "The comparison with measurements had no search of the whole zone, and took every spin–orbit shift from r²SCAN, so it doesn't test how the edges of Bi₂O₃ are found here."]}, "run_times": ["structure search with the learned potential PET-MAD and D3 (134 atoms): 440 s on 16 vCPUs (AMD EPYC).", "r²SCAN+rVV10 potentials and edges of a bulk crystal in our DFT code, 2 runs (4 to 20 atoms): 7 to 8 s each on 16 vCPUs (AMD EPYC, Intel Xeon).", "HSE06 band edges of a bulk crystal in our DFT code (20 atoms): 19 s on 60 vCPUs (Intel Xeon).", "HSE06 band edges of a bulk crystal in our DFT code (4 atoms): 6 s on 16 vCPUs (AMD EPYC).", "r²SCAN+rVV10 relaxation of a slab in our DFT code, 5 runs (64 to 134 atoms): 46 to 551 s each on 16 vCPUs (Intel Xeon).", "r²SCAN+rVV10 single point of a slab in our DFT code, 5 runs (64 to 134 atoms): 67 to 529 s each on 16 vCPUs (Intel Xeon).", "HSE06 band edges of Bi₂O₃, at listed points and over the zone, in our DFT code (20 atoms): 18 s on 16 vCPUs (AMD EPYC).", "HSE06 band edges of Bi₂O₃ over the zone, without and with spin–orbit coupling, each started from r²SCAN, in our DFT code (20 atoms): 169 s on 16 vCPUs (Intel Xeon).", "HSE06 band edges of Ga₂AsP, at listed points and over the zone, in our DFT code (4 atoms): 11 s on 16 vCPUs (Intel Xeon)."]}